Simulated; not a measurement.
{"series": "Selective deposition: Ru(EtCp)₂ [bis(ethylcyclopentadienyl)ruthenium] on a layer of each inhibitor on amorphous MoO₃ with 4.1 OH per nm² (a model of molybdenum's native oxide)", "what_changes": "the inhibitor", "about": "These values are gathered from the members' own records, and the series may have further members that aren't given here. A pair of members is compared in the methods that have both. The methods disagree on it if two put it in opposite orders, each by more than any stated margin, and it's otherwise too close to tell if one is within that margin. Signs are counted likewise. A percentage is null where the mean size is within the margin. Agreement between methods doesn't show that they're right.", "quantities": [{"quantity": "the whole precursor's adsorption energy on the full layer, in eV", "methods_and_checks": ["Plane-wave PAW DFT on slabs in the DFT code. Learned potentials proposed the structures, r²SCAN+rVV10 converged them, and any other method is a single point on those. Energies have no zero-point terms. Each member has the fastest of its searched reactions, by transition-state theory at 250 °C and 10 Pa, so the sort can change along the series. A product can fall back until its by-product leaves, or until a further step uses it up, which is assumed to take a second. An H atom that splits off an arriving molecule on a metal is assumed not to return. The layer is one packing in a small periodic cell, on an ideal slab, and a missing molecule repeats in every cell. A real layer has a range of gaps, and boundaries and dirt, and can spread aside to make room. A co-reactant can also change it, as by hydrolysing a silane's remaining ligands. So these numbers don't say whether a real film grows. No barrier in a layer has been checked against a measurement. Forty cases on layers were searched again, from another seed and with twice the effort. In r²SCAN+rVV10, 76 bound states moved by 0.06 eV on average (5% of the binding), and three were lower by 0.2 to 0.9 eV. 126 reactions' tops moved by 0.15 eV (13% of their mean distance from the gas's level): 12 were lower by 0.2 to 1.3 eV, and 14 higher by 0.2 to 1.0. So the fastest rate at 250 °C moved over a hundredfold on 17 of 75 faces. Both searches share their potentials and their rules for sites, and can miss the same path. These are calculated steps on ideal slabs, and no forecast of whether or where a film grows, even where the methods agree. A rule that we built on such steps called 22 of 50 published cases of selective deposition rightly (44%), where always saying “no selectivity” gets 25."], "members": [{"member": "AcOH [acetic acid]", "r²SCAN+rVV10": -0.7, "rev-vdW-DF2": -0.63, "optB88-vdW": -0.95, "HSE06-D3(BJ)": -0.75}, {"member": "BuPO₃H₂ [butylphosphonic acid]", "r²SCAN+rVV10": -0.77, "rev-vdW-DF2": -0.72, "optB88-vdW": -1.06, "HSE06-D3(BJ)": -0.63}, {"member": "BuSH [butanethiol]", "r²SCAN+rVV10": -0.91, "rev-vdW-DF2": -0.83, "optB88-vdW": -1.21, "HSE06-D3(BJ)": -0.94}, {"member": "pyridine", "r²SCAN+rVV10": -0.98, "rev-vdW-DF2": -0.97, "optB88-vdW": -1.34, "HSE06-D3(BJ)": -0.88}]}, {"quantity": "the energy of the fastest reaction's top on the full layer, from the reactants, in eV"}, {"quantity": "the whole precursor's adsorption energy on the layer with one molecule missing, in eV", "methods_and_checks": ["Plane-wave PAW DFT on slabs in the DFT code. Learned potentials proposed the structures, r²SCAN+rVV10 converged them, and any other method is a single point on those. Energies have no zero-point terms. Each member has the fastest of its searched reactions, by transition-state theory at 250 °C and 10 Pa, so the sort can change along the series. A product can fall back until its by-product leaves, or until a further step uses it up, which is assumed to take a second. An H atom that splits off an arriving molecule on a metal is assumed not to return. The layer is one packing in a small periodic cell, on an ideal slab, and a missing molecule repeats in every cell. A real layer has a range of gaps, and boundaries and dirt, and can spread aside to make room. A co-reactant can also change it, as by hydrolysing a silane's remaining ligands. So these numbers don't say whether a real film grows. No barrier in a layer has been checked against a measurement. Forty cases on layers were searched again, from another seed and with twice the effort. In r²SCAN+rVV10, 76 bound states moved by 0.06 eV on average (5% of the binding), and three were lower by 0.2 to 0.9 eV. 126 reactions' tops moved by 0.15 eV (13% of their mean distance from the gas's level): 12 were lower by 0.2 to 1.3 eV, and 14 higher by 0.2 to 1.0. So the fastest rate at 250 °C moved over a hundredfold on 17 of 75 faces. Both searches share their potentials and their rules for sites, and can miss the same path. These are calculated steps on ideal slabs, and no forecast of whether or where a film grows, even where the methods agree. A rule that we built on such steps called 22 of 50 published cases of selective deposition rightly (44%), where always saying “no selectivity” gets 25."], "members": [{"member": "AcOH [acetic acid]", "r²SCAN+rVV10": -0.76, "rev-vdW-DF2": -0.66, "optB88-vdW": -1.01, "HSE06-D3(BJ)": -0.59}, {"member": "BuPO₃H₂ [butylphosphonic acid]", "r²SCAN+rVV10": -1.07, "rev-vdW-DF2": -0.98, "optB88-vdW": -1.38, "HSE06-D3(BJ)": -0.94}, {"member": "BuSH [butanethiol]", "r²SCAN+rVV10": -0.99, "rev-vdW-DF2": -0.89, "optB88-vdW": -1.38, "HSE06-D3(BJ)": -0.83}, {"member": "pyridine", "r²SCAN+rVV10": -0.98, "rev-vdW-DF2": -0.83, "optB88-vdW": -1.18, "HSE06-D3(BJ)": -0.97}]}, {"quantity": "the energy of the fastest reaction's top on the layer with one molecule missing, from the reactants, in eV"}]}